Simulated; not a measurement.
{"material": "Cmc2₁ Si₂N₂O(110) on I-42d MgGeAs₂(101)", "family": "junctions of semiconductors and insulators", "design": {"substrate": "MgGeAs2", "film": "Si2N2O", "fit": 1}, "method": "One abrupt interface between two stoichiometric slabs in vacuum, at 0 K, with the film strained to the substrate. Indices are on the axes of each space group's standard setting. Each crystal was relaxed beforehand in r²SCAN+rVV10 in VASP. The learned potential PET-MAD ranked its faces and endings, and with D3 chose the arrangement, and but for magnetic metals and some other magnets set the film's thinning and inner displacements and each slab's far face, which DFT holds as they are. r²SCAN+rVV10 in our DFT code (PAW, 480 eV, dipole correction) relaxed up to 6 Å on each side of the interface, and the same atoms of each slab alone, for up to three pairs of endings. The values are those of the pair with the highest work of separation less the cost of its two cuts, which is the potential's less what the bare slabs gain in DFT. Band edges are those of the unstrained bulk crystals in HSE06, plus any spin–orbit shift from r²SCAN in VASP, lined up by the atoms' potentials in each slab's middle, and followed to the interface along any field there.", "check_against_measurements": {"summary": "The valence offsets were compared with published measurements on 103 pairs, whatever face was measured, and the conduction offsets on 40, many of them derived from measured gaps. They were 0.91 and 0.93 eV off (root mean square). Half of the valence offsets were within 0.38 eV, but 19 missed by over 1 eV, and the worst by 3.9 eV. Sorted afterwards, those with a face that is said to be made neutral by a partly filled plane, or with a warning of a field, did no better than predicting no change, and those with a gap of over 6 eV were about 1.2 eV off. The work and the dipole are unchecked. About a fifth of the library was added after this comparison: most of its magnets, ordered alloys and semimetals, every crystal of over 24 atoms, and those with Pr, Nd or a noble gas.", "properties": {"valence offset": {"bar": "missed, with a mean error in a change of 0.92 eV, against a bar of 0.35 and 1.76 for predicting no change", "least_change_taken_as_resolved": "0.95 eV"}, "conduction offset": {"bar": "missed, with a mean error in a change of 0.70 eV, against a bar of 0.35 and 1.42 for predicting no change", "least_change_taken_as_resolved": "0.95 eV"}}}, "known_limit": "Our DFT code often warns that a k-mesh, which is shifted off Γ, lacks the crystal's symmetry. For 107 bulk crystals with that warning, the HSE06 gaps were within 0.1 eV of VASP's. Its effect on the slabs is untested.", "warnings": ["Nothing tests how far the two crystals would react in time, or whether this interface could be grown. Other faces, endings or oxygen contents can give very different values."], "caution": "Some of these results are doubtful; see the notes after them.", "substrate": {"formula": "MgGeAs2", "space_group": "I-42d", "lattice_lengths_A": [5.944, 5.944, 11.071], "face": "(101)", "cells_in_the_ending": 2, "outer_planes_before_relaxing": "As, Mg₂ at 0.7 Å, As₂ at 1.4 Å, Ge₂ at 2.0 Å", "on_the_relaxed_bare_face": "each element's outermost atom lies at a depth of 0.0 Å for As, 0.9 Å for Mg and 1.5 Å for Ge", "hse06_gap_eV": 1.51, "r2scan_rvv10_gap_without_spin_orbit_coupling_eV": 1.25, "spin_orbit_coupling_included": true, "bare_ionisation_energy_eV": 4.78, "bare_electron_affinity_eV": 3.26}, "film": {"formula": "Si2N2O", "space_group": "Cmc2_1", "lattice_lengths_A": [8.874, 5.489, 4.849], "face": "(110)", "cells_in_the_ending": 1, "outer_planes_before_relaxing": "SiN, O at 0.6 Å, N at 1.2 Å, Si₂ at 1.6 Å", "on_the_relaxed_bare_face": "each element's outermost atom lies at a depth of 0.0 Å for N, 0.4 Å for Si and 0.5 Å for O", "note": "The lattice lengths are the unstrained crystal's, and the bare levels the strained film's.", "hse06_gap_eV": 6.65, "r2scan_rvv10_gap_without_spin_orbit_coupling_eV": 5.54, "spin_orbit_coupling_included": false, "bare_ionisation_energy_eV": 7.87, "bare_electron_affinity_eV": 1.22}, "fit": "3 cells of Si₂N₂O(110) on 2 of MgGeAs₂(101), with [1-12] along [1-1-1], in 74.7 Å² and 200 atoms; the film is strained by +3.6% and −5.0% in the plane and −0.4% along its normal", "values": {"valence_offset_eV": -2.59, "conduction_offset_eV": 2.55, "work_of_separation_J_per_m2": 1.48, "shortest_distance_across_A": 1.96, "interface_dipole_eV": 0.51, "alignment": "straddling (type I), with the lower conduction edge in MgGeAs₂ and the higher valence edge in MgGeAs₂"}, "standard_errors": {}, "definitions": {"valence_offset_eV": "The film's valence edge less the substrate's.", "conduction_offset_eV": "The film's conduction edge less the substrate's.", "work_of_separation_J_per_m2": "The energy to part the interface into two relaxed slabs, with the film still strained.", "shortest_distance_across_A": "The shortest distance between an atom of the substrate and one of the film.", "interface_dipole_eV": "How far joining raises the film's levels against the substrate's, from where a common vacuum level puts them."}, "search": ["the learned potential PET-MAD, with D3's dispersion, relaxed 32 placings, and has a work of separation of 1.47 J/m² for this one", "MgGeAs₂(101) is made neutral by a partly filled outer plane, and ends, before relaxing and in 2 cells of its face, in As, Mg₂ at 0.7 Å, As₂ at 1.4 Å, Ge₂ at 2.0 Å", "Si₂N₂O ends, before relaxing and in one cell of its face, in SiN, O at 0.6 Å, N at 1.2 Å, Si₂ at 1.6 Å"], "other_endings": [], "bonding": "shortest distance across 1.96 Å (N–As, the film's atom first); contacts within 1.17 times their covalent radii and 0.7 Å of both atoms' shortest: N–As 1.3 per nm² at 1.96 Å, N–Mg 2.7 per nm² at 2.06–2.07 Å, O–Mg 2.7 per nm² at 2.06–2.13 Å, Si–As 2.7 per nm² at 2.35–2.52 Å, Si–Ge 1.3 per nm² at 2.50 Å", "structure": {"cell_A": [[2.972, 6.283, 0.0], [-8.916, 6.283, 0.0], [0.0, 0.0, 57.6]], "symbols": "As Mg Mg As As Ge Ge As As Ge Ge As As Mg Mg As As Mg Mg As As Ge Ge As As Ge Ge As As Mg Mg As As Mg Mg As As Ge Ge As As Ge Ge As As Mg Mg As As Mg Mg As As Ge Ge As As Ge Ge As As Mg Mg As As Mg Mg As As Ge Ge As As Ge Ge As As Mg Mg As N Si O N Si Si N O Si N N Si O N Si Si N O Si N N Si O N Si Si N O Si N N Si O N Si Si N O Si N N Si O N Si Si N O Si N N Si O N Si Si N O Si N N Si O N Si Si N O Si N N Si O N Si Si N O Si N N Si O N Si Si N O Si N N Si O N Si Si N O Si N N Si O N Si Si N O Si N N Si O N Si Si N O Si N", "substrate_atoms": 80, "positions_from_the_learned_potential_A": [[-2.06, 5.87, 7.0], [-2.34, 8.41, 7.85], [0.7, 1.79, 8.35], [-4.09, 4.7, 8.06], [1.59, 4.27, 8.11], [-5.91, 6.5, 8.45], [-0.25, 5.8, 8.76], [-1.83, 1.62, 9.23], [-4.47, 8.33, 9.35], [-2.96, 3.67, 10.07], [-5.84, 10.24, 10.03], [-7.28, 5.84, 10.5], [-1.54, 5.47, 10.75], [-3.02, 7.54, 11.37], [-0.07, 1.37, 11.38], [-4.35, 3.18, 12.02], [-7.22, 9.57, 11.98], [-5.94, 5.16, 12.7], [0.0, 5.16, 12.7], [-4.46, 7.15, 13.48], [1.49, 7.15, 13.48], [-5.94, 9.01, 14.01], [-2.97, 2.72, 14.01], [-1.63, 4.65, 14.66], [-4.61, 10.93, 14.66], [-2.97, 6.57, 15.32], [0.0, 0.29, 15.32], [-7.43, 8.42, 15.84], [-1.49, 8.42, 15.84], [-2.97, 10.41, 16.63], [0.0, 4.13, 16.63], [-4.31, 6.05, 17.28], [1.63, 6.05, 17.28], [-5.94, 7.97, 17.94], [0.0, 7.97, 17.94], [-4.46, 9.97, 18.72], [-1.49, 3.68, 18.72], [-5.94, 11.82, 19.24], [-2.97, 5.54, 19.24], [-1.63, 7.46, 19.9], [-7.58, 7.46, 19.9], [-2.97, 9.38, 20.55], [0.0, 3.1, 20.55], [1.49, 4.95, 21.08], [-4.46, 4.95, 21.08], [-5.94, 6.94, 21.86], [0.0, 6.94, 21.86], [-4.31, 8.86, 22.52], [-1.34, 2.58, 22.52], [-5.94, 10.79, 23.17], [-2.97, 4.5, 23.17], [-7.43, 6.49, 23.96], [-1.49, 6.49, 23.96], [0.0, 2.06, 24.48], [-2.97, 8.35, 24.48], [-4.61, 3.99, 25.14], [1.34, 3.99, 25.14], [-5.94, 5.91, 25.79], [0.0, 5.91, 25.79], [-1.49, 1.48, 26.32], [-4.46, 7.76, 26.32], [-5.94, 9.75, 27.1], [-2.97, 3.47, 27.1], [-7.33, 5.43, 27.75], [-1.26, 5.37, 27.8], [-0.06, 1.0, 28.52], [-3.02, 7.18, 28.39], [-7.48, 9.25, 29.25], [-1.66, 9.3, 28.9], [-0.11, 4.74, 29.87], [-5.97, 4.92, 29.68], [-4.53, 6.73, 30.44], [1.05, 6.62, 31.05], [-5.96, 8.62, 31.03], [-3.03, 2.59, 30.64], [-1.73, 4.34, 31.52], [-4.35, 10.4, 31.49], [-5.88, 11.6, 33.14], [-3.92, 7.12, 33.0], [-1.76, 8.73, 32.33], [-7.47, 7.35, 50.6], [-7.19, 5.83, 50.15], [-5.38, 11.02, 50.01], [-5.74, 5.55, 49.37], [-5.22, 3.95, 49.15], [-6.62, 10.97, 48.9], [-5.53, 8.19, 48.61], [-8.17, 7.5, 47.96], [-4.75, 9.27, 47.5], [-5.81, 10.6, 47.43], [2.27, 6.48, 45.93], [-6.3, 11.12, 45.87], [-5.62, 6.1, 45.36], [-4.96, 10.98, 44.78], [-4.46, 9.4, 44.44], [-6.83, 5.91, 44.28], [-7.75, 7.3, 43.95], [1.48, 6.61, 43.35], [-4.99, 4.18, 42.85], [-6.06, 5.5, 42.78], [-6.87, 7.66, 41.29], [-6.53, 6.0, 41.22], [-4.86, 11.44, 40.71], [-5.19, 5.86, 40.13], [-4.69, 4.27, 39.79], [-6.06, 11.25, 39.63], [1.93, 6.36, 39.3], [-7.67, 7.77, 38.7], [-4.24, 9.55, 38.22], [-5.28, 10.89, 38.12], [-0.14, 0.5, 36.62], [-5.86, 11.39, 36.58], [-5.34, 6.38, 36.21], [-4.64, 11.2, 35.29], [-4.03, 9.59, 35.19], [-6.35, 6.15, 34.93], [-7.34, 7.49, 34.44], [1.97, 6.79, 34.03], [-4.59, 4.35, 33.7], [-5.38, 5.8, 33.59], [-2.51, 9.44, 50.6], [-2.24, 7.93, 50.15], [-3.4, 6.83, 50.01], [-0.78, 7.65, 49.37], [-0.26, 6.04, 49.15], [-4.64, 6.78, 48.9], [-3.55, 4.0, 48.61], [-3.21, 9.59, 47.96], [-2.77, 5.08, 47.5], [-3.83, 6.41, 47.43], [-4.67, 8.58, 45.93], [-4.31, 6.93, 45.87], [-0.66, 8.19, 45.36], [-2.98, 6.8, 44.78], [-2.48, 5.21, 44.44], [-1.87, 8.0, 44.28], [-2.8, 9.39, 43.95], [-5.45, 8.7, 43.35], [-0.04, 6.27, 42.85], [-1.1, 7.59, 42.78], [-4.89, 3.47, 41.29], [-1.58, 8.1, 41.22], [-2.88, 7.26, 40.71], [-0.24, 7.95, 40.13], [0.26, 6.37, 39.79], [-4.08, 7.06, 39.63], [-5.01, 8.46, 39.3], [-2.71, 9.86, 38.7], [-2.25, 5.35, 38.21], [-3.33, 6.66, 38.12], [-4.26, 8.81, 36.67], [-3.94, 7.14, 36.6], [-0.2, 8.39, 36.29], [-2.62, 7.01, 35.41], [-2.0, 5.43, 35.12], [-1.4, 8.26, 35.2], [-2.33, 9.68, 34.97], [-4.88, 8.68, 34.06], [0.37, 6.65, 33.45], [-0.59, 8.01, 33.7], [-0.53, 5.25, 50.6], [-0.26, 3.74, 50.15], [-1.42, 2.64, 50.01], [1.2, 3.46, 49.37], [-7.2, 8.14, 49.15], [-2.65, 2.59, 48.9], [1.41, 6.1, 48.61], [-1.23, 5.4, 47.96], [-0.78, 0.89, 47.5], [-1.85, 2.22, 47.43], [-2.69, 4.39, 45.93], [-2.33, 2.74, 45.87], [1.32, 4.0, 45.36], [-1.0, 2.61, 44.78], [-0.5, 1.02, 44.44], [0.11, 3.81, 44.28], [-0.82, 5.2, 43.95], [-3.47, 4.51, 43.35], [-6.97, 8.37, 42.85], [0.88, 3.4, 42.78], [0.07, 5.56, 41.29], [0.41, 3.91, 41.22], [-0.89, 3.07, 40.71], [1.74, 3.77, 40.13], [-6.67, 8.46, 39.79], [-2.1, 2.88, 39.63], [-3.03, 4.27, 39.3], [-0.73, 5.67, 38.7], [-0.26, 1.17, 38.21], [-1.29, 2.51, 38.14], [-2.14, 4.66, 36.64], [-1.81, 2.99, 36.6], [1.64, 4.37, 36.24], [-0.53, 2.89, 35.41], [-0.01, 1.32, 35.12], [0.63, 4.13, 34.95], [-0.36, 5.5, 34.55], [-3.01, 4.67, 34.09], [-6.53, 8.68, 33.43], [1.65, 3.87, 33.64]], "relaxed_positions_A": [[-2.06, 5.87, 7.0], [-2.34, 8.41, 7.85], [0.7, 1.79, 8.35], [-4.09, 4.7, 8.06], [1.59, 4.27, 8.11], [-5.91, 6.5, 8.45], [-0.25, 5.8, 8.76], [-1.83, 1.62, 9.23], [-4.47, 8.33, 9.35], [-2.96, 3.67, 10.07], [-5.84, 10.24, 10.03], [-7.28, 5.84, 10.5], [-1.54, 5.47, 10.75], [-3.02, 7.54, 11.37], [-0.07, 1.37, 11.38], [-4.35, 3.18, 12.02], [-7.22, 9.57, 11.98], [-5.94, 5.16, 12.7], [0.0, 5.16, 12.7], [-4.46, 7.15, 13.48], [1.49, 7.15, 13.48], [-5.94, 9.01, 14.01], [-2.97, 2.72, 14.01], [-1.63, 4.65, 14.66], [-4.61, 10.93, 14.66], [-2.97, 6.57, 15.32], [0.0, 0.29, 15.32], [-7.43, 8.42, 15.84], [-1.49, 8.42, 15.84], [-2.97, 10.41, 16.63], [0.0, 4.13, 16.63], [-4.31, 6.05, 17.28], [1.63, 6.05, 17.28], [-5.94, 7.97, 17.94], [0.0, 7.97, 17.94], [-4.46, 9.97, 18.72], [-1.49, 3.68, 18.72], [-5.94, 11.82, 19.24], [-2.97, 5.54, 19.24], [-1.63, 7.46, 19.9], [-7.58, 7.46, 19.9], [-2.97, 9.38, 20.55], [0.0, 3.1, 20.55], [1.49, 4.95, 21.08], [-4.46, 4.95, 21.08], [-5.94, 6.94, 21.86], [0.0, 6.94, 21.86], [-4.31, 8.86, 22.52], [-1.34, 2.58, 22.52], [-5.94, 10.79, 23.17], [-2.97, 4.5, 23.17], [-7.43, 6.49, 23.96], [-1.49, 6.49, 23.96], [0.0, 2.06, 24.48], [-2.97, 8.35, 24.48], [-4.61, 3.99, 25.14], [1.34, 3.99, 25.14], [-5.94, 5.91, 25.79], [0.0, 5.91, 25.79], [-1.49, 1.48, 26.32], [-4.46, 7.76, 26.32], [-5.94, 9.75, 27.1], [-2.97, 3.47, 27.1], [-7.31, 5.4, 27.74], [-1.27, 5.38, 27.79], [0.01, 1.02, 28.45], [-3.03, 7.17, 28.41], [-7.47, 9.28, 29.26], [-1.64, 9.28, 28.91], [-0.16, 4.73, 29.87], [-5.97, 4.88, 29.69], [-4.56, 6.71, 30.43], [0.97, 6.6, 31.09], [-5.96, 8.61, 31.04], [-3.07, 2.6, 30.71], [-1.68, 4.29, 31.58], [-4.31, 10.36, 31.53], [-6.08, 11.64, 32.86], [-3.98, 7.14, 32.96], [-1.8, 8.74, 32.39], [-7.47, 7.34, 50.66], [-7.2, 5.82, 50.22], [-5.38, 11.01, 50.07], [-5.74, 5.54, 49.43], [-5.22, 3.94, 49.21], [-6.62, 10.96, 48.97], [-5.53, 8.18, 48.67], [-8.17, 7.48, 48.02], [-4.75, 9.26, 47.56], [-5.82, 10.59, 47.49], [2.26, 6.47, 45.99], [-6.3, 11.1, 45.93], [-5.62, 6.08, 45.42], [-4.97, 10.97, 44.84], [-4.47, 9.39, 44.5], [-6.83, 5.89, 44.34], [-7.76, 7.28, 44.02], [1.47, 6.59, 43.41], [-5.0, 4.16, 42.91], [-6.06, 5.48, 42.85], [-6.87, 7.65, 41.35], [-6.53, 5.99, 41.28], [-4.86, 11.43, 40.77], [-5.2, 5.85, 40.19], [-4.7, 4.26, 39.85], [-6.07, 11.24, 39.69], [1.92, 6.35, 39.37], [-7.67, 7.75, 38.76], [-4.25, 9.54, 38.27], [-5.3, 10.88, 38.18], [-0.16, 0.49, 36.67], [-5.86, 11.37, 36.63], [-5.34, 6.38, 36.27], [-4.62, 11.2, 35.39], [-4.03, 9.6, 35.25], [-6.36, 6.14, 34.98], [-7.33, 7.5, 34.51], [1.96, 6.79, 34.05], [-4.58, 4.34, 33.78], [-5.38, 5.8, 33.66], [-2.52, 9.43, 50.66], [-2.25, 7.91, 50.22], [-3.4, 6.82, 50.07], [-0.79, 7.64, 49.43], [-0.27, 6.03, 49.21], [-4.64, 6.77, 48.97], [-3.55, 3.99, 48.67], [-3.22, 9.58, 48.02], [-2.77, 5.07, 47.56], [-3.84, 6.4, 47.49], [-4.67, 8.57, 45.99], [-4.32, 6.92, 45.93], [-0.67, 8.18, 45.42], [-2.99, 6.78, 44.84], [-2.49, 5.2, 44.5], [-1.88, 7.99, 44.34], [-2.8, 9.38, 44.02], [-5.46, 8.69, 43.41], [-0.04, 6.26, 42.91], [-1.11, 7.58, 42.85], [-4.89, 3.46, 41.35], [-1.58, 8.09, 41.28], [-2.88, 7.24, 40.77], [-0.24, 7.94, 40.19], [0.26, 6.36, 39.85], [-4.09, 7.05, 39.69], [-5.02, 8.44, 39.37], [-2.72, 9.85, 38.76], [-2.26, 5.34, 38.26], [-3.35, 6.65, 38.19], [-4.27, 8.8, 36.73], [-3.95, 7.13, 36.66], [-0.19, 8.37, 36.35], [-2.62, 7.0, 35.5], [-2.0, 5.42, 35.19], [-1.41, 8.25, 35.26], [-2.33, 9.68, 35.05], [-4.88, 8.68, 34.11], [0.34, 6.65, 33.52], [-0.62, 8.01, 33.76], [-0.54, 5.24, 50.66], [-0.27, 3.73, 50.22], [-1.42, 2.63, 50.07], [1.19, 3.45, 49.43], [-7.2, 8.13, 49.21], [-2.66, 2.58, 48.97], [1.4, 6.09, 48.67], [-1.24, 5.39, 48.02], [-0.79, 0.88, 47.56], [-1.86, 2.21, 47.49], [-2.69, 4.38, 45.99], [-2.34, 2.73, 45.93], [1.31, 3.99, 45.42], [-1.0, 2.6, 44.84], [-0.5, 1.01, 44.5], [0.1, 3.8, 44.34], [-0.82, 5.19, 44.02], [-3.48, 4.5, 43.41], [-6.98, 8.35, 42.91], [0.87, 3.39, 42.85], [0.06, 5.55, 41.35], [0.4, 3.9, 41.28], [-0.9, 3.05, 40.77], [1.74, 3.75, 40.19], [-6.68, 8.45, 39.85], [-2.11, 2.86, 39.69], [-3.03, 4.26, 39.37], [-0.74, 5.66, 38.76], [-0.27, 1.15, 38.26], [-1.3, 2.49, 38.21], [-2.14, 4.64, 36.7], [-1.81, 2.98, 36.65], [1.65, 4.34, 36.3], [-0.53, 2.88, 35.46], [-0.01, 1.3, 35.16], [0.63, 4.12, 35.0], [-0.36, 5.49, 34.62], [-3.0, 4.64, 34.16], [-6.52, 8.69, 33.48], [1.64, 3.88, 33.67]], "largest_force_eV_per_A": 0.059}, "notes_on_the_results": {"warnings": ["MgGeAs₂'s bare levels, and so the dipole, are those of its partly filled plane, and may be far from a real surface's. So may the line-up, where the crystals hardly bond.", "The joined cell has rearranged, moving an atom of Mg in MgGeAs₂ by 1.5 Å, and another search could end elsewhere."]}, "run_times": ["structure search with the learned potential PET-MAD and D3 (200 atoms): 605 s on 16 vCPUs (AMD EPYC).", "r²SCAN+rVV10 potentials and edges of a bulk crystal in our DFT code, 2 runs (8 to 10 atoms): 6 to 12 s each on 16 vCPUs (AMD EPYC).", "HSE06 band edges of a bulk crystal in our DFT code, 2 runs (8 to 10 atoms): 7 to 21 s each on 16 vCPUs (AMD EPYC).", "r²SCAN+rVV10 relaxation of a slab in our DFT code, 3 runs (80 to 200 atoms): 49 to 480 s each on 16 vCPUs (AMD EPYC, Intel Xeon).", "r²SCAN+rVV10 single point of a slab in our DFT code, 3 runs (80 to 200 atoms): 53 to 772 s each on 16 vCPUs (AMD EPYC, Intel Xeon)."]}